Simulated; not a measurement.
{"formula": "La2Pd6Ga", "space_group": "R-3m", "property": "plasma frequency and Fermi velocity", "method": {"name": "r²SCAN", "program": "The DFT code and BoltzTraP2 26.3.1", "known_error": "In our tests on 28 metals, its plasma frequencies missed the measured ones by 13% in the median and were mostly too high, most of all in the magnets Fe and FeSn, at 1.7 and 2.6 times the measured."}, "notes": ["BoltzTraP2 interpolated the bands from 366 irreducible k-points. The sums over the Fermi surface are at 300 K, without spin–orbit coupling. The plasma frequency is Drude's, unscreened. All electrons are taken to have one mean free path λ, which isn't calculated. Correlations that make electrons heavier are left out."], "caution": "The crystal's structure or ground state is in some doubt; see the notes after the results.", "structure": {"cell": {"a": 5.818, "c": 17.574}, "sites": [["La", "6c", 0, 0, 0.2647], ["Pd", "18h", 0.1618, 0.8382, 0.5644], ["Ga", "3a", 0, 0, 0]], "relaxed_in": "r²SCAN", "starting_structure": "a guess, made by putting other elements into another crystal's structure, and relaxing or resizing it with learned potentials"}, "values": {"plasma_frequency_eV": 3.81, "rms_fermi_velocity_1e5_m_per_s": 5.43, "resistivity_times_mean_free_path_1e-16_ohm_m2": 19.8, "lowest_plasma_frequency_eV": 3.24, "highest_plasma_frequency_eV": 4.75, "resistivity_times_mean_free_path_along_best_axis_1e-16_ohm_m2": 13.7, "resistivity_times_mean_free_path_along_worst_axis_1e-16_ohm_m2": 25.5}, "ground_state": {"method": "r²SCAN", "program": "dft", "energy_above_hull_meV_per_atom": 0, "magnetic_order": "none"}, "notes_on_the_results": {"notes": ["The plasma frequency is 3.24 eV in the ab plane and 4.75 along c, with a root mean square of 3.81. On their own k-mesh, these sums have 0.36 states per eV and atom at the Fermi level.", "The resistivity times λ is 25.5 × 10⁻¹⁶ Ω m² in the ab plane and 13.7 along c, with a harmonic mean of 19.8.", "The remaining notes are on the crystal's structure and ground state.", "Learned potentials relaxed some other structures of this formula and put them higher, and DFT didn't calculate them, so one may still be lower."]}, "run_times": {"this_property": ["r²SCAN single point with band energies (9 atoms, 320 k-points, bands at 55 k-points): 18 s on 4 vCPUs (AMD EPYC).", "r²SCAN single point with band energies, 4 runs (9 atoms, 320 k-points): from 14 s (bands at 165 k-points) to 22 s (bands at 320 k-points) on 16 vCPUs (AMD EPYC), summing to 72 s.", "BoltzTraP2, band interpolation and Boltzmann transport, 3 runs (9 atoms, 3 bands): from 6 s (165 irreducible k-points) to 8 s (366 irreducible k-points) on 4 vCPUs (AMD EPYC), summing to 21 s.", "Together these used 22 vCPU-minutes."]}}